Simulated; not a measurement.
{"film": "amorphous In–Ga–Zn oxide (In:Ga:Zn = 2:1:1)", "defect": "an added O₂ molecule", "series": "O₂ molecules in amorphous In–Ga–Zn oxide (In:Ga:Zn = 2:1:1), from site to site", "method": "Plane-wave PAW DFT in our DFT code, at the one k-point (¼, ¼, ¼) and at the film's own fixed lattice. r²SCAN found the structures, with the middle of a smooth cutoff at 330 eV in the searches and then at 540 eV. HSE06, DD-PBE0 and HISS are single points at those structures, at 510 eV. DD-PBE0 has 1/ε∞ = 0.267 of exact exchange, by the film's calculated ε∞, and HISS is a double range-separated hybrid. An even number of electrons was relaxed without spin, and then tested for a lower magnetic state in r²SCAN, but not in the hybrids. \"HSE06, relaxed\" is no single point, but has each structure converged again in HSE06. At each charge DFT relaxed starting structures about the site. Where a first round of those gave a form of the wanted sort, with an even number of electrons, a learned potential proposed more. The lowest form of that sort was taken, which needn't be the lowest in the cell. Where hops were searched, it then settled, step by step, into any lower minimum that it reaches with its charge kept, either over less than 0.2 eV or, if that minimum is no hop away, by a way no higher than its lowest hop. The film wasn't annealed about it. The two added O stay bonded: as a molecule at 0, a superoxide at −1 and a peroxide at −2. Unlike other even forms, the molecule was relaxed with spin, as a triplet, and has to keep at least 1.4 of its spin of 2 on its own atoms. Two separate added O may lie lower, and so may the charge −4, as two oxide ions. The first starts lay within about 3.5 Å of the chosen O, and were followed wherever they relaxed to. No dispersion correction was added, which would lower a molecule's energy in the film. Its turning and rattling are treated as harmonic vibrations, which is crude in a wide void. A hop moves the defect by over 1.5 Å, or changes which anions are bonded to each other. It keeps its charge all the way, and in r²SCAN has a barrier back of at least 0.15 eV. Ways on which the charge leaves for a band weren't aimed at, and don't count. A hop may only cross the void that it's in, and leaving that can take several times as much, so the lowest doesn't show how mobile it is. It starts beside its cell's widest void, so the barriers to leaving that are probably higher than those between narrower places. Only the triplet's moves to other voids were aimed at, and at most sites only to those in which the molecule has at least 1.6 of its spin. That shuts out narrow voids, and any where it shares its spin with the film's O. A way counts if it keeps 1.4 at every minimum, though it may have less at a saddle. Splitting, or bonding to the film's O as a singlet, may be easier. A hop's barrier is r²SCAN's highest saddle over the start, with no zero-point energy or correction for images. Where it has several, those within 0.1 eV of that one were tested too, and some lower ones, as where its prefactor is large. Its rate adds the waiting time over any of them that lengthens the wait by a quarter or more in some method. An untested one may still be the slowest. A rate is along that one way, and counts no time in any minimum but the start. A hop's end may fall further. A single hop may be undone, so these aren't the activation energies of diffusion. Climbing-image nudged elastic bands (NEBs) ran towards the likeliest neighbouring minima. A saddle was sought at each hump, and any that converged was relaxed down both sides, until saddles, or NEBs with no hump, joined the two ends, or a few rounds had run. The lowest hops found are given, with each sort of end in turn. Rates are from harmonic transition-state theory with quantum modes and no thermal expansion, times Skodje and Truhlar's tunnelling factor for a parabolic barrier. A prefactor is one saddle's rate divided by exp(−barrier/kT), so it includes the zero-point energy, which the barrier leaves out. Every method's rate has r²SCAN's prefactor, in which any other mode within 15 cm⁻¹ of zero counts as 15. The modes are the whole cell's, at the lower cutoff. Structures and charges are r²SCAN's. A way that was still unjoined after a few rounds of NEBs was dropped, unless those put it under every joined hop, in which case more were run. In, Ga and Zn count as bonded to O, F or N within 2.65, 2.35 and 2.5 Å, and to Cl within 0.35 more. Two anions are bonded within 2.1 Å, or 2.3 with Cl. A metal's count of O leaves out an added O₂. Its bond to O is broken or made if it passes that length by 0.15 Å on both sides.", "film's_making": "The film is modelled by 8 cubic, periodic and stoichiometric cells of 171 atoms, with no surface and no hydrogen of their own. A learned potential cooled each from a melt, at 10 K/ps from 1,900 to 700 K, at no pressure. r²SCAN relaxed the cells to zero pressure, though a cube keeps a shear stress of about 1 GPa, and aged them: it put a vacancy (neutral, and +2) or a proton at each O, or a hydride beside each metal atom, relaxed, undid that and relaxed again, and kept any form that was over 0.04 eV lower with no O–O or metal–metal bond. A wider search can still find lower ones. A sputtered or ALD film isn't made so, and its structure may differ.", "known_errors": "At 14 sites of seven such defects in two compositions, r²SCAN's search was repeated with about twice the starts and paths. Two, of F and Cl in an O's place, found lower starts and hadn't ended. Of the others' 14 lowest barriers, eight stayed within 0.05 eV, and six fell, by 3 to 23%, so a lower hop is often missed. Converged again in cells four times as large, in r²SCAN at the lower cutoff, 13 barriers moved by 0.06 eV (root mean square; 4% of their mean), and one of them by about 20%. Another, which moves 26 atoms, didn't converge there. At the same structures, 94 r²SCAN barriers, none of them O₂'s, differed in VASP by 0.05 eV (root mean square; 4% of their mean), and the oxide ion's by 9%. Against the RPA at the same structures, 131 barriers of F, Cl, N₂ and the oxide ion differed by 8% in r²SCAN, 4% in HSE06, 5% in DD-PBE0 and 14% in HISS (root mean squares, over their mean of 1.3 eV). These defects' prefactors weren't tested, and nor was the harmonic approximation.", "lab_check": "We know of no measured barrier or rate that is surely this defect's, so these values are unchecked.", "cell": {"atoms": "In36 Ga18 Zn18 O99", "side_Å": 13.0, "film's_density_g/cm³": 6.1}, "site": "cell 6, site 132, an O that was chosen beside its cell's widest void", "charges": [{"charge": "0", "start": {"it_is": "a triplet O₂ molecule", "bonds": ["O–O at 1.215 Å"], "its_anions": [{"atom": "O", "its_metals_(and_how_many_O_each_has)": "In at 2.54 Å (5 O), In at 2.57 Å (6 O)", "Bader_charge_e": -0.14, "spin": 0.81}, {"atom": "O", "its_metals_(and_how_many_O_each_has)": "none", "Bader_charge_e": -0.04, "spin": 0.92}]}, "other_charges'_lowest_forms,_with_electrons_at_the_conduction_edge": {"−1": {"away_Å": 4.6, "over_this_start,_with_that_move_but_no_barrier_eV": {"r²SCAN": -0.8, "HSE06": -0.93, "DD-PBE0": -1.3, "HISS": -1.33, "HSE06, relaxed": -0.98}}, "−2": {"away_Å": 4.2, "over_this_start,_with_that_move_but_no_barrier_eV": {"r²SCAN": -1.33, "HSE06": -1.65, "DD-PBE0": -2.39, "HISS": -2.57, "HSE06, relaxed": -1.71}}}, "search": "12 relaxations at neighbouring places, 3 NEBs and 4 saddles, some of which may be the same", "hops": [{"hop": "O₂ moves to another place", "its_move_Å": 2.87, "saddles_on_the_way": 1, "film's_change": {"furthest_move": "O by 3.09 Å", "move_over_0.5_Å": "2 O"}, "saddle": {"its_unstable_mode_moves_most": "O", "bonds": ["O–O at 1.217 Å"], "its_anions": [{"atom": "O", "its_metals_(and_how_many_O_each_has)": "none", "Bader_charge_e": -0.04, "spin": 0.93}, {"atom": "O", "its_metals_(and_how_many_O_each_has)": "In at 2.55 Å (5 O)", "Bader_charge_e": -0.13, "spin": 0.84}], "atoms_within_3.5_Å_of_the_moving_O_xyz": "O 0.00 0.00 0.00; O 0.39 1.12 0.27; O -0.27 1.16 -2.11; O -1.63 -0.70 1.76; O 1.69 -0.59 1.80; Ga 0.02 -0.38 2.61; In 1.76 1.31 -1.88; O -0.59 1.43 2.60; O 2.63 -0.65 -1.77; O -2.37 2.22 0.00; In -1.33 -0.46 -2.94; O 0.79 -3.15 -0.53; Ga -1.76 2.18 -1.73; In -2.76 1.07 1.76; Ga 1.82 -2.31 -1.83", "imaginary_wavenumber_cm⁻¹": 85}, "end": {"it_is": "a triplet O₂ molecule", "bonds": ["O–O at 1.228 Å"], "its_anions": [{"atom": "O", "its_metals_(and_how_many_O_each_has)": "none", "Bader_charge_e": -0.01, "spin": 0.96}, {"atom": "O", "its_metals_(and_how_many_O_each_has)": "In at 2.44 Å (6 O), In at 2.58 Å (5 O)", "Bader_charge_e": -0.23, "spin": 0.69}]}, "end_over_the_start_eV": {"r²SCAN": 0.38, "HSE06": 0.47, "DD-PBE0": 0.48, "HISS": 0.54, "HSE06, relaxed": 0.47}, "barrier_eV": {"r²SCAN": 0.56, "HSE06": 0.57, "DD-PBE0": 0.57, "HISS": 0.62, "HSE06, relaxed": 0.58}, "barrier's_range_across_methods": {"eV": 0.06, "percent_of_their_mean": 10}, "zero-point_change_eV": -0.01, "rates": {"100 °C": {"prefactor_THz": 4.0, "log10_of_the_rate_per_second": {"r²SCAN": 5.0, "HSE06": 4.9, "DD-PBE0": 4.8, "HISS": 4.2, "HSE06, relaxed": 4.7}, "range_in_decades": 0.8}, "250 °C": {"prefactor_THz": 3.9, "log10_of_the_rate_per_second": {"r²SCAN": 7.2, "HSE06": 7.1, "DD-PBE0": 7.1, "HISS": 6.6, "HSE06, relaxed": 7.0}, "range_in_decades": 0.6}, "400 °C": {"prefactor_THz": 3.8, "log10_of_the_rate_per_second": {"r²SCAN": 8.4, "HSE06": 8.3, "DD-PBE0": 8.3, "HISS": 8.0, "HSE06, relaxed": 8.2}, "range_in_decades": 0.4}}}], "notes": ["In r²SCAN, HSE06, DD-PBE0, HISS and relaxed HSE06, another charge's lowest form lies under the top of every hop that was found, so it may sooner change its charge in a film that has free electrons. Doing so in place may take more."]}], "note_on_the_runs": "A run of rough relaxations has up to four, with the time of all and the steps of the longest.", "run_times": ["rough r²SCAN relaxations of a search, in our DFT code, 3 runs (173 atoms): 713 to 1,810 s each on 8 vCPUs (AMD EPYC).", "rough r²SCAN bands, with their saddles and descents, in our DFT code, 3 runs (173 atoms): 3,896 to 12,286 s each on 8 vCPUs (Intel Xeon).", "r²SCAN saddle search and single point, in our DFT code (173 atoms): 1,403 s on 16 vCPUs (AMD EPYC).", "single points in HSE06, DD-PBE0, HISS, with the search for lower states, in our DFT code, 2 runs (173 atoms): 4,650 to 5,629 s each on 32 vCPUs (AMD EPYC).", "HSE06 saddle search and single point, in our DFT code (173 atoms): 1,838 s on 32 vCPUs (AMD EPYC).", "r²SCAN relaxation and single point, in our DFT code (173 atoms): 541 s on 16 vCPUs (Intel Xeon).", "HSE06 relaxation and single point, in our DFT code (173 atoms): 2,220 s on 32 vCPUs (AMD EPYC).", "the whole cell's rough r²SCAN force constants, by finite differences, in our DFT code, 2 runs (173 atoms): 15,990 to 16,432 s each on 8 vCPUs (Intel Xeon)."]}